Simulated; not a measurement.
{"formula": "Sc7IrBr12", "space_group": "R-3", "property": "orbital make-up of the electronic states", "method": {"name": "r²SCAN+rVV10, with Löwdin's projections of the states", "program": "our DFT code", "known_error": "In our tests on 61 crystals, our DFT code and VASP agreed within 0.05 eV on a centre and 1 point on a share nine times in ten, but another choice of orbitals often changes a share by 10 to 60% of itself, and typically moves a centre by 0.1 eV, or by 0.3 for an early metal's d and 0.7 for a metal's p."}, "notes": ["Our DFT code projects the states on free atoms' orbitals, made orthogonal by Löwdin's method, and our own script averages over energy, so counts and shares are approximate.", "A shell's centre is the mean energy of the middle 80% of its filled states, over all its element's atoms, and its marks are the means around their 10% and 90% points. Its count includes its share of the bonds, so a formally empty shell has one too.", "Energies are from the valence-band top, and states are counted down to −12 eV, or −17 for Sc 3d and Br 4p. A shell may have gaps between its marks, so its centre is a mean and needn't be a level. Weight in a distant band can pull a mark far out, and the centre too.", "The shares of the highest filled and the lowest empty state are means over any states that are degenerate with them. Those within 0.3 eV can differ, since a flatter band nearby can outweigh that state.", "The rest of the states lies in shells that aren't named, such as most elements' outer s, or in no orbital, as between the atoms. Most metals' empty p shells aren't projected on, so their neighbours' counts and shares take in part of that weight.", "The d shell of Sc is wide enough to take in part of the neighbours' states, so its weight in the filled states can be too high.", "These states are calculated without spin–orbit coupling, which would split Br 4p and Ir 5d.", "The remaining notes are on the crystal's structure and ground state.", "With spin–orbit coupling a gap in r²SCAN+rVV10 is usually too narrow, so it needn't be nearer the real one than the gap without."], "caution": "The crystal's structure or ground state is in some doubt; see the notes after the results.", "values": {"filled_shells": {"Sc 3d": {"electrons_per_atom": 1.7, "centre_eV": -2.96, "lower_mark_eV": -6.0, "upper_mark_eV": -0.1}, "Ir 5d": {"electrons_per_atom": 7.8, "centre_eV": -3.14, "lower_mark_eV": -3.8, "upper_mark_eV": -3.0}, "Br 4p": {"electrons_per_atom": 5.4, "centre_eV": -5.11, "lower_mark_eV": -6.4, "upper_mark_eV": -3.9}}, "shares_within_0.3_eV_of_the_valence_band_top_percent": {"Sc 3d": 75, "Br 4p": 6, "the rest": 19}, "shares_within_0.3_eV_of_the_conduction_band_bottom_percent": {"Sc 3d": 88, "Br 4p": 8, "the rest": 4}, "shares_of_the_highest_filled_state_percent": {"Sc 3d": 74, "Br 4p": 7, "the rest": 19}, "shares_of_the_lowest_empty_state_percent": {"Sc 3d": 86, "Br 4p": 9, "the rest": 5}}, "structure": {"cell": {"a": 13.902, "c": 9.608}, "sites": [["Sc", "3a", 0, 0, 0], ["Sc", "18f", 0.0462, 0.1665, 0.353], ["Ir", "3b", 0, 0, 0.5], ["Br", "18f", 0.0198, 0.5873, 0.1585], ["Br", "18f", 0.0498, 0.1756, 0.8396]], "relaxed_in": "r²SCAN+rVV10", "starting_structure": "a guess, made by putting other elements into another crystal's structure, and relaxing or resizing it with learned potentials"}, "ground_state": {"method": "r²SCAN+rVV10", "program": "our DFT code", "energy_above_hull_meV_per_atom": 0, "magnetic_order": "none"}, "notes_on_the_results": {"notes": ["The remaining notes are on the crystal's structure and ground state.", "In r²SCAN+rVV10, a gap as narrow as this crystal's is often half the real one, or less.", "Spin–orbit coupling takes the ground state's density of states at the Fermi level from 0.00 to 0.51 per eV per atom."]}, "run_times": {"this_property": ["Our DFT code, r²SCAN+rVV10 single point with density of states (20 atoms, 4×4×4 k-mesh, 8×8×8 k-mesh for the density of states): 72 s on 16 vCPUs (Intel Xeon)."]}}